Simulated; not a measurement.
{"formula": "Ti5V7", "space_group": "P-3m1", "property": "plasma frequency and Fermi velocity", "method": {"name": "r²SCAN", "program": "The DFT code and BoltzTraP2 26.3.1", "known_error": "In our tests on 28 metals, its plasma frequencies missed the measured ones by 13% in the median and were mostly too high, most of all in the magnets Fe and FeSn, at 1.7 and 2.6 times the measured."}, "notes": ["BoltzTraP2 interpolated the bands from 1334 irreducible k-points. The sums over the Fermi surface are at 300 K, without spin–orbit coupling, averaged over magnetic domains. The plasma frequency is Drude's, unscreened. All electrons are taken to have one mean free path λ, which isn't calculated. Correlations that make electrons heavier are left out.", "These are the figures of the magnetic order that is given, and can change much with that order.", "The remaining notes are on the crystal's structure and ground state.", "r²SCAN can give a metal moments that are too large, or that the real one lacks, and can choose the wrong order."], "caution": "The crystal's structure or ground state is in some doubt; see the notes after the results.", "values": {"plasma_frequency_eV": 1.52, "rms_fermi_velocity_1e5_m_per_s": 1.05, "resistivity_times_mean_free_path_1e-16_ohm_m2": 24.9, "lowest_plasma_frequency_eV": 1.19, "highest_plasma_frequency_eV": 1.66, "resistivity_times_mean_free_path_along_best_axis_1e-16_ohm_m2": 21.6, "resistivity_times_mean_free_path_along_worst_axis_1e-16_ohm_m2": 35.6}, "structure": {"cell": {"a": 5.054, "c": 8.339}, "sites": [["Ti", "1a", 0, 0, 0], ["Ti", "2d", "1/3", "2/3", 0.0608], ["Ti", "2d", "1/3", "2/3", 0.4406], ["V", "1b", 0, 0, 0.5], ["V", "6i", 0.1729, 0.8271, 0.742]], "relaxed_in": "r²SCAN", "starting_structure": "a guess, made by putting other elements into another crystal's structure, and relaxing or resizing it with learned potentials"}, "ground_state": {"method": "r²SCAN", "program": "dft", "energy_above_hull_meV_per_atom": 129, "magnetic_order": "antiferromagnetic", "kind_of_order_is_decided_in_this_method": false}, "notes_on_the_results": {"notes": ["The plasma frequency is 1.66 eV in the ab plane and 1.19 along c, with a root mean square of 1.52. On their own k-mesh, these sums have 1.25 states per eV and atom at the Fermi level.", "The resistivity times λ is 21.6 × 10⁻¹⁶ Ω m² in the ab plane and 35.6 along c, with a harmonic mean of 24.9.", "The remaining notes are on the crystal's structure and ground state.", "The magnetic order is undecided, since the lowest states are too close to rank with confidence.", "In its magnetic order, a distortion strains the crystal by up to 1.0% and shifts atoms by up to 0.02 Å, which is averaged out in the structure that is given."]}, "run_times": {"this_property": ["r²SCAN single point with band energies, 11 runs (24 atoms, 288 k-points, spin-polarised): from 93 s (bands at 60 k-points) to 3.9 min (bands at 320 k-points) on 16 vCPUs (AMD EPYC), summing to 31 min.", "BoltzTraP2, band interpolation and Boltzmann transport, 4 runs (24 atoms, 48 bands): from 7 s (60 irreducible k-points) to 20 s (1,334 irreducible k-points) on 4 vCPUs (AMD EPYC), summing to 42 s.", "Together these used 8.4 vCPU-hours."]}}